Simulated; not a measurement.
{"subject": "Segregation of O to the (11-21)[1-100] symmetric tilt boundary of Ti (hcp)", "series": ["Guests at the (11-21)[1-100] symmetric tilt boundary of Ti (hcp), in which the guest changes", "O at the grain boundaries of Ti (hcp), in which the boundary changes", "O at the (11-21)[1-100] symmetric tilt boundary of hcp metals, in which the host changes"], "method": "Plane-wave PAW r²SCAN, at a cutoff of 540 eV, with no spin–orbit coupling, zero-point energy or entropy. The periodic cell has 108 sites and one guest for every 0.74 nm² of the boundary, 9.0 Å from its images. Its size is fixed, and its second boundary, whose atoms are held, is 12.5 Å away. The learned potential PET-MAD proposed forms at the boundary from 59 starts. r²SCAN relaxed 9 of those forms, mostly the likeliest to be lowest. The perfect crystal, in a cell of 96 sites, was searched likewise. The starts had the guest both on sites and in holes, and an atom that it replaces goes to the perfect crystal. A guest beside a vacancy wasn't tried, and a large one may lie lower there. Relaxations ran to 0.015 eV/Å, looser than the program's default, on 6 k-points with a Gaussian smearing of 0.25 eV. Each energy is a single point on 33 k-points, at a smearing of 0.15 eV, with a search for lower electronic states, extrapolated to no smearing. In those the program solves a few k-points and interpolates to the rest, which isn't its default, and the search's trials take a coarser mesh. The other cells' meshes are about as dense. The other methods are such single points on r²SCAN's lowest structures, scaled to their own volume of Ti: PBEsol (510 eV, lengths × 0.9884) and RPBE (510 eV, lengths × 1.0113). Neighbours are an element's atoms up to 1.25 times as far as its nearest. A Bader charge is left out where the program warned that the basins are ill-defined. A segregation energy is a form's energy less that of the guest's lowest form in the perfect crystal, so a negative one means that the boundary binds it. Whether the guest would dissolve or precipitate isn't tested.", "known_errors": "In our tests on 14 cases in metals, twice the area moved the lowest segregation energy by 0.04 eV on average (6% of the mean size, and at most 0.20 eV), and the change in the work of separation by 0.05 eV on average (5% of the mean size, and at most 0.39 eV). Harder searches on other potentials found a form over 0.05 eV lower, in the bulk or at the boundary, in none of 40 random cases, and on the faces in 1 of 40.", "lab_check": "This sort missed its lab check, of segregation energies in metals. Differences between guests' enthalpies in one metal were off by 0.43 eV, or 139% of their measured size. The median of three of our higher-energy boundaries stood for a polycrystal. Ours is the lowest site's energy at 0 K, while a measurement is made hot, and averages over many sites.", "clean_boundary": {"method": "r²SCAN", "crystal": "hcp", "disorientation_deg": 35.11, "energy_J_m2": 0.288, "excess_volume_A": -0.05, "work_of_separation_J_m2": 3.92, "roomiest_hole_radius_A": 2.02, "roomiest_hole_radius_in_the_bulk_A": 2.05, "repeat_in_coincidence_cells": 1, "found_by": "A search of 12,487 trials on interatomic potentials, ranked by the learned PET-MAD, varied the grains' slide, the boundary's number of atoms and its repeat, at the crystal's composition. r²SCAN relaxed the lowest candidates, and this is the lowest of those that ended soundly, or the simplest that ties with it."}, "in_the_perfect_crystal": [{"form": "interstitial", "r²SCAN": {"nearest_site_of_the_clean_cell_A": 2.05, "guest_to_neighbours_A": {"Ti": [2.07, 2.07, 2.07, 2.07, 2.07, 2.07]}, "guest_Voronoi_volume_A3": 8.9, "largest_move_of_the_host_A": 0.04}}], "at_the_boundary": [{"form": "interstitial, 2.0 Å from the plane", "such_places_per_nm2": 8.08, "r²SCAN": {"nearest_site_of_the_clean_cell_A": 1.88, "guest_to_neighbours_A": {"Ti": [2.03, 2.05, 2.06, 2.08, 2.11, 2.11]}, "guest_Voronoi_volume_A3": 8.9, "largest_move_of_the_host_A": 0.16, "segregation_energy_eV": 0.02}}, {"form": "interstitial, 2.8 Å from the plane", "such_places_per_nm2": 8.08, "r²SCAN": {"nearest_site_of_the_clean_cell_A": 1.96, "guest_to_neighbours_A": {"Ti": [2.06, 2.06, 2.07, 2.07, 2.08, 2.08]}, "guest_Voronoi_volume_A3": 8.9, "largest_move_of_the_host_A": 0.18, "segregation_energy_eV": 0.04}}, {"form": "interstitial, 3.5 Å from the plane", "such_places_per_nm2": 8.08, "r²SCAN": {"nearest_site_of_the_clean_cell_A": 2.01, "guest_to_neighbours_A": {"Ti": [2.06, 2.07, 2.07, 2.08, 2.09, 2.09]}, "guest_Voronoi_volume_A3": 8.9, "largest_move_of_the_host_A": 0.14, "segregation_energy_eV": 0.06}}, {"form": "interstitial, 1.4 Å from the plane", "such_places_per_nm2": 8.08, "r²SCAN": {"nearest_site_of_the_clean_cell_A": 1.76, "guest_to_neighbours_A": {"Ti": [2.04, 2.06, 2.06, 2.08, 2.1, 2.1]}, "guest_Voronoi_volume_A3": 8.9, "largest_move_of_the_host_A": 0.49, "segregation_energy_eV": 0.12}}, {"form": "interstitial, 0.7 Å from the plane", "such_places_per_nm2": 8.08, "r²SCAN": {"nearest_site_of_the_clean_cell_A": 1.89, "guest_to_neighbours_A": {"Ti": [2.05, 2.05, 2.08, 2.08, 2.09, 2.09]}, "guest_Voronoi_volume_A3": 8.9, "largest_move_of_the_host_A": 0.53, "segregation_energy_eV": 0.25}}, {"form": "interstitial, 1.3 Å from the plane", "such_places_per_nm2": 8.08, "r²SCAN": {"nearest_site_of_the_clean_cell_A": 1.73, "guest_to_neighbours_A": {"Ti": [1.96, 2.0, 2.1, 2.11, 2.2, 2.36]}, "guest_Voronoi_volume_A3": 9.7, "largest_move_of_the_host_A": 0.33, "segregation_energy_eV": 0.9}}], "lowest_form": {"segregation_energy_eV": {"r²SCAN": 0.02, "PBEsol": -0.03, "RPBE": -0.08}, "agreement": "In RPBE the boundary binds the guest. In r²SCAN and PBEsol the value is within 0.05 eV of zero. They span 0.10 eV, or 125% of the largest."}, "cohesion": {"method": "The cell is parted at the weakest cut that was found for the clean boundary (others may be as weak) by 13 Å of vacuum, with a dipole correction, and relaxed. The change in the work of separation is the guest's energy on the faces less that in its lowest form at the boundary (Rice and Wang's measure), so a positive one strengthens it and a negative one embrittles it. This is ideal brittle parting, with no plasticity, and it matters only as far as the guest gathers there. r²SCAN relaxed 9 of the potential's forms on the faces.", "lab_check": "This sort passed its lab check, of the sign of a guest's effect on cohesion in metals. Most of those measurements are loose, and the size of the change is unchecked.", "doubts": ["Some of these results are doubtful; see the notes after them."], "with_the_guest_in_its_lowest_form_on_or_just_under_either_face": {"form": "added, 0.5 Å beyond the outermost plane of a face", "r²SCAN": {"guest_to_neighbours_A": {"Ti": [1.89, 1.93, 1.99]}, "largest_move_of_the_host_A": 0.28, "change_in_work_function_eV": 0.03, "segregation_energy_eV": -0.06}, "change_in_work_of_separation_eV_per_guest": {"r²SCAN": -0.08, "PBEsol": 0.01, "RPBE": -0.28}, "at_this_coverage": {"r²SCAN": {"J_m2": -0.02, "percent_of_the_clean_work": -0.4}}, "agreement": "In r²SCAN and RPBE it lowers the work of separation of the boundary. In PBEsol the value is within 0.05 eV of zero. They span 0.29 eV, or 104% of the largest."}, "with_the_guest_left_where_that_cut_finds_it": "That cut misses the guest, which stays 3.0 Å under a face.", "notes_on_the_results": {"doubts": ["In r²SCAN, PBEsol and RPBE, on the faces, the cell without the guest is magnetic, which may be an artefact."]}}, "structure": {"about": "The lowest form at the boundary, relaxed in r²SCAN, in Å, from the guest outwards. The boundary is normal to z.", "cell": [[7.627, 4.865, 0.0], [-7.627, 4.865, 0.0], [0.0, 0.0, 25.095]], "atoms": "O 0.00 0.00 0.00; Ti 1.69 -1.09 0.29; Ti -1.70 1.07 -0.39; Ti -0.66 -0.63 1.84; Ti 0.81 0.65 -1.80; Ti -0.81 -1.67 -0.99; Ti 0.68 1.71 1.03; Ti -1.90 1.89 2.29; Ti 1.71 -2.03 -2.44; Ti -1.72 0.25 -3.17; Ti 3.46 1.04 -0.40; Ti -3.47 -1.08 0.28; Ti 1.93 -0.72 3.04; Ti 0.65 -2.99 2.24; Ti -0.82 2.84 -2.43; Ti 1.76 3.22 -1.11; Ti -1.89 -3.19 1.12; Ti -0.94 3.81 0.27; Ti 0.92 -3.86 -0.39; Ti 0.29 1.37 3.80; Ti 3.17 1.85 2.27; Ti -3.18 -0.69 3.02; Ti -3.35 -2.01 -2.44; Ti 3.35 0.24 -3.16; Ti -0.88 -2.43 -3.86; Ti 0.89 -0.30 -4.56; Ti 4.26 -1.64 -1.10; Ti -4.28 0.64 -1.83; Ti -0.34 -1.51 4.49; Ti -4.37 1.67 1.10; Ti 4.44 -0.60 1.84; Ti 1.66 2.43 -3.88; Ti -0.60 4.17 3.00; Ti -2.07 0.69 5.22; Ti -0.80 1.90 -5.31; Ti -3.43 2.44 -3.88; Ti 2.19 3.36 4.50; Ti -5.71 -0.59 1.84; Ti 3.01 0.70 5.23; Ti -4.20 -0.31 -4.56; Ti 5.89 0.63 -1.84; Ti -1.72 -0.73 -6.02; Ti -4.80 1.39 3.84; Ti 1.73 -2.97 -5.30; Ti 0.46 0.38 6.50; Ti 2.06 -1.88 5.97; Ti -0.48 2.98 5.94; Ti 0.47 -4.17 5.23; Ti 4.74 -1.50 4.50; Ti 5.37 1.40 3.84; Ti 3.36 -0.73 -6.03; Ti -3.03 -1.88 5.97; Ti 1.76 1.51 -6.59; Ti 4.28 1.89 -5.30; Ti 0.82 4.14 -6.03; Ti -0.78 -3.35 -6.58; Ti 0.80 -1.06 -7.33; Ti -6.81 0.22 -3.17; Ti 5.98 -0.30 -4.56; Ti -3.32 1.51 -6.58; Ti -0.47 -2.23 7.26; Ti -4.62 0.38 6.51; Ti 2.08 2.63 7.26; Ti -0.95 1.13 -8.06; Ti -2.18 -0.03 7.99; Ti -3.00 2.63 7.25; Ti 2.91 -0.03 7.99; Ti -4.28 -1.06 -7.33; Ti 5.55 0.37 6.51; Ti -0.37 2.07 8.66; Ti -1.56 -1.78 -8.70; Ti 1.60 -3.74 -8.06; Ti 4.14 1.13 -8.06; Ti 0.98 3.09 -8.70; Ti 2.18 -2.80 8.67; Ti 0.47 -0.59 9.41; Ti 5.88 -1.06 -7.34; Ti 3.53 -1.78 -8.70; Ti -2.91 -2.80 8.67; Ti 1.89 0.30 -9.56; Ti -3.20 0.30 -9.56; Ti 2.09 1.67 10.14; Ti -4.61 -0.59 9.41; Ti 0.62 -2.27 -10.31; Ti -0.45 -3.20 10.14; Ti -0.65 0.16 -10.68; Ti -3.00 1.67 10.14; Ti -7.27 -0.03 7.98; Ti -1.92 2.60 -10.31; Ti -2.05 -0.95 10.69; Ti 5.56 -0.59 9.42; Ti 3.17 2.60 -10.31; Ti 3.03 -0.95 10.69; Ti 0.49 3.91 10.68; Ti -0.48 1.35 11.44; Ti 4.44 0.16 -10.68; Ti 0.62 2.74 -11.43; Ti -1.93 -2.13 -11.43; Ti 6.97 0.30 -9.56; Ti 3.16 -2.13 -11.43; Ti -5.73 0.16 -10.68; Ti 2.07 -3.52 11.44; Ti 0.33 -1.32 12.17; Ti 4.61 1.35 11.44; Ti 2.25 0.66 -12.29; Ti -2.83 0.66 -12.29; Ti -0.29 -4.21 -12.29; Ti -4.75 -1.32 12.17; Ti 5.42 -1.32 12.17"}, "run_times": ["relaxations with the learned potential PET-MAD, which propose the guest's sites, 4 runs (96 to 108 atoms): 45 to 202 s each on 16 vCPUs (AMD EPYC, Intel Xeon).", "r²SCAN relaxation, 18 runs (96 to 109 atoms): 126 to 2,308 s each on 8 vCPUs (AMD EPYC, Intel Xeon).", "r²SCAN single point, with a search for lower electronic states, in the DFT code, 2 runs (96 to 108 atoms): 462 to 678 s each on 16 vCPUs (AMD EPYC).", "r²SCAN single point, with a search for lower electronic states, in the DFT code, 10 runs (97 to 109 atoms): 36 to 383 s each on one H100.", "PBEsol stresses of the perfect crystal, for its lattice, in the DFT code (2 atoms): 13 s on 16 vCPUs (AMD EPYC).", "PBEsol single point, with a search for lower electronic states, in the DFT code, 2 runs (96 to 97 atoms): 421 to 574 s each on 8 vCPUs (AMD EPYC).", "RPBE stresses of the perfect crystal, for its lattice, in the DFT code (2 atoms): 15 s on 16 vCPUs (AMD EPYC).", "RPBE single point, with a search for lower electronic states, in the DFT code, 2 runs (96 to 97 atoms): 483 to 550 s each on 8 vCPUs (AMD EPYC).", "r²SCAN single point, with a search for lower electronic states, in the DFT code, 3 runs (108 to 109 atoms): 70 to 200 s each on one H200.", "PBEsol single point, with a search for lower electronic states, in the DFT code, 4 runs (108 to 109 atoms): 31 to 102 s each on one H100.", "PBEsol single point, with a search for lower electronic states, in the DFT code (108 atoms): 26 s on one H200.", "RPBE single point, with a search for lower electronic states, in the DFT code, 5 runs (108 to 109 atoms): 23 to 114 s each on one H100.", "r²SCAN relaxation, 2 runs (108 atoms): 35 to 43 s each on one H200.", "r²SCAN relaxation, 15 runs (107 to 109 atoms): 40 to 234 s each on one H100."]}